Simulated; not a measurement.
{"formula": "MgPt3(SO4)6", "space_group": "R3", "property": "Bader charges", "method": {"name": "r²SCAN, with Bader's analysis of the density", "program": "our DFT code", "known_error": "In our tests on over 100 crystals, our DFT code's and VASP's mean charges of an element differed by 0.01 e in the median, and by about 0.3 e at most, in perchlorates, where our DFT code's match a calculation with all the electrons."}, "notes": ["Sites are numbered by element in the order of the structure's list, and are given only where an element's atoms differ by 0.05 e or more.", "A Bader charge is not an oxidation state: in a salt it's usually smaller, and in an alloy it also counts how the atoms share the space.", "Our own script averages the atoms' charges, and gives any maximum of the density on a bond between two like atoms of a non-metal or metalloid to those atoms.", "The values leave out spin–orbit coupling.", "The remaining notes are on the crystal's structure and ground state.", "With spin–orbit coupling a gap in r²SCAN is usually too narrow, so it needn't be nearer the real one than the gap without.", "The magnetic orders were compared without spin–orbit coupling, which is strong on Pt, and can change which is lowest.", "r²SCAN can choose the wrong magnetic order, or give one to a crystal that really has none."], "caution": "The crystal's structure or ground state is in some doubt; see the notes after the results.", "structure": {"cell": {"a": 8.155, "c": 22.857}, "sites": [["Mg", "3a", 0, 0, 0.0006], ["Pt", "3a", 0, 0, 0.2002], ["Pt", "3a", 0, 0, 0.5154], ["Pt", "3a", 0, 0, 0.7141], ["S", "9b", 0.0312, 0.3636, 0.2716], ["S", "9b", 0.0318, 0.653, 0.7766], ["O", "9b", 0.0285, 0.8113, 0.056], ["O", "9b", 0.059, 0.2196, 0.9413], ["O", "9b", 0.1006, 0.2416, 0.5611], ["O", "9b", 0.1013, 0.5342, 0.9184], ["O", "9b", 0.1204, 0.433, 0.328], ["O", "9b", 0.1596, 0.7335, 0.4396], ["O", "9b", 0.1837, 0.7585, 0.8229], ["O", "9b", 0.2143, 0.7799, 0.1296]], "relaxed_in": "r²SCAN", "starting_structure": "a guess, made by putting other elements into another crystal's structure, and relaxing or resizing it with learned potentials"}, "values": {"mean_charges_e": {"Mg": 1.81, "Pt": 1.63, "S": 4.06, "O": -1.29}, "charges_of_unlike_sites_e": {"Pt1": 1.78, "Pt2": 1.78, "Pt3": 1.31, "O1": -1.43, "O2": -1.4, "O3": -1.19, "O4": -1.24, "O5": -1.35, "O6": -1.31, "O7": -1.2, "O8": -1.23}, "mean_basin_volumes_Å3": {"Mg": 4.9, "Pt": 14.0, "S": 3.6, "O": 14.7}}, "ground_state": {"method": "r²SCAN", "program": "our DFT code", "energy_above_hull_meV_per_atom": 16, "magnetic_order": "ferromagnetic", "kind_of_order_is_decided_in_this_method": false}, "notes_on_the_results": {"notes": ["The basins leave out 4% of the cell, where the density is under 0.001 electrons per bohr³.", "The remaining notes are on the crystal's structure and ground state.", "The magnetic order is undecided, since the lowest states are too close to rank with confidence. The spins lie 8.2 Å or more apart and hardly couple, so they would be paramagnetic at all but the lowest temperatures.", "Without a U, the gap in r²SCAN of a compound with moments on an open d shell can be several times too narrow."]}, "run_times": {"this_property": ["Our DFT code, r²SCAN single point with Bader charges (34 atoms, 108 k-points, spin-polarised): 64 s on 16 vCPUs (AMD EPYC)."]}}